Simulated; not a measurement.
{"material": "Al2NiSc", "structure_type": "space group Cmcm", "space_group": "Cmcm (63)", "method": "Plane-wave PAW DFT, on a perfect, fully ordered crystal. r²SCAN, PBEsol and RPBE each relaxed it at 0 K within its space group, and searched its primitive cell for a lower electronic or magnetic state. Each keeps its own lattice. The main method is r²SCAN, whose lattice and moments any further method takes, with no such search. Spin–orbit coupling is left out unless it's named. The values are thermal means at 295 K over the interpolated bands' Fermi surface, of both spins. ρλ is the resistivity times the mean free path if every state has the same path, and at equal specularity and reflection a lower one usually means that walls and grain boundaries cost less. Its mean is that of the mean conductivity. The ballistic conductance is per area of the named plane. Sheets are counted in the double-zone scheme where the space group sticks bands together. A separate HSE06 run did search for a lower state, and the doubts give its result. These values have no lab check of their own.", "conventional_cell_by_method": {"r²SCAN": {"a_A": 3.9922, "b_A": 9.4967, "c_A": 6.6563}, "PBEsol": {"a_A": 3.9758, "b_A": 9.4406, "c_A": 6.6353}, "RPBE": {"a_A": 4.0472, "b_A": 9.6235, "c_A": 6.7565}}, "primitive_cell_in_r²SCAN": {"vectors_A": [[1.9961, -4.7483, 0.0], [1.9961, 4.7483, 0.0], [0.0, 0.0, 6.6563]], "fractional_sites": [["Sc", 0.5662, 0.4338, 0.25], ["Sc", 0.4338, 0.5662, 0.75], ["Al", 0.8519, 0.1481, 0.4487], ["Al", 0.1481, 0.8519, 0.5513], ["Al", 0.1481, 0.8519, 0.9487], ["Al", 0.8519, 0.1481, 0.0513], ["Ni", 0.2898, 0.7102, 0.25], ["Ni", 0.7102, 0.2898, 0.75]]}, "by_method": {"r²SCAN": {"rho_lambda_1e-16_ohm_m2": {"along a": 11.7, "along b": 16.3, "along c": 24.2, "mean": 15.9}, "ballistic_conductance_1e15_S_m2": {"(001)": 0.349, "(100)": 0.551, "(010)": 0.414, "(110)": 0.558, "(101)": 0.505, "(011)": 0.406, "(111)": 0.521, "mean over all planes": 0.471}, "area_of_both_spins_per_A2": 19.2, "mean_speed_1e5_m_s": 5.39, "states_per_eV_and_atom": 0.4}, "PBEsol": {"rho_lambda_1e-16_ohm_m2": {"along a": 11.5, "along b": 16.1, "along c": 23.9, "mean": 15.7}, "ballistic_conductance_1e15_S_m2": {"(001)": 0.354, "(100)": 0.56, "(010)": 0.424, "(110)": 0.564, "(101)": 0.514, "(011)": 0.408, "(111)": 0.528, "mean over all planes": 0.477}, "area_of_both_spins_per_A2": 19.4, "mean_speed_1e5_m_s": 4.93, "states_per_eV_and_atom": 0.441}, "RPBE": {"rho_lambda_1e-16_ohm_m2": {"along a": 11.9, "along b": 17.0, "along c": 24.4, "mean": 16.3}, "ballistic_conductance_1e15_S_m2": {"(001)": 0.346, "(100)": 0.542, "(010)": 0.402, "(110)": 0.544, "(101)": 0.497, "(011)": 0.396, "(111)": 0.509, "mean over all planes": 0.459}, "area_of_both_spins_per_A2": 18.7, "mean_speed_1e5_m_s": 4.84, "states_per_eV_and_atom": 0.455}, "r²SCAN with spin–orbit coupling": {"rho_lambda_1e-16_ohm_m2": {"along a": 11.6, "along b": 16.3, "along c": 24.6, "mean": 15.9}, "ballistic_conductance_1e15_S_m2": {"(001)": 0.344, "(100)": 0.554, "(010)": 0.415, "(110)": 0.559, "(101)": 0.506, "(011)": 0.404, "(111)": 0.521, "mean over all planes": 0.471}, "area_of_both_spins_per_A2": 19.2, "mean_speed_1e5_m_s": 5.37, "states_per_eV_and_atom": 0.401}, "LAK": {"rho_lambda_1e-16_ohm_m2": {"along a": 11.7, "along b": 16.2, "along c": 24.1, "mean": 15.9}, "ballistic_conductance_1e15_S_m2": {"(001)": 0.351, "(100)": 0.551, "(010)": 0.415, "(110)": 0.558, "(101)": 0.505, "(011)": 0.408, "(111)": 0.521, "mean over all planes": 0.471}, "area_of_both_spins_per_A2": 19.2, "mean_speed_1e5_m_s": 5.57, "states_per_eV_and_atom": 0.385}, "TASK": {"rho_lambda_1e-16_ohm_m2": {"along a": 11.6, "along b": 17.0, "along c": 24.7, "mean": 16.1}, "ballistic_conductance_1e15_S_m2": {"(001)": 0.342, "(100)": 0.554, "(010)": 0.398, "(110)": 0.557, "(101)": 0.506, "(011)": 0.397, "(111)": 0.519, "mean over all planes": 0.465}, "area_of_both_spins_per_A2": 18.9, "mean_speed_1e5_m_s": 5.86, "states_per_eV_and_atom": 0.364}, "HSE06": {"rho_lambda_1e-16_ohm_m2": {"along a": 11.7, "along b": 16.2, "along c": 23.8, "mean": 15.9}, "ballistic_conductance_1e15_S_m2": {"(001)": 0.355, "(100)": 0.55, "(010)": 0.415, "(110)": 0.558, "(101)": 0.505, "(011)": 0.411, "(111)": 0.521, "mean over all planes": 0.472}, "area_of_both_spins_per_A2": 19.2, "mean_speed_1e5_m_s": 6.55, "states_per_eV_and_atom": 0.328}}, "mean_rho_lambda": {"range_across_methods_as_percent_of_their_mean": 3.8, "over_copper's_in_the_same_functional": {"r²SCAN": 2.42, "PBEsol": 2.41, "RPBE": 2.36, "r²SCAN with spin–orbit coupling": 2.42, "LAK": 2.41, "TASK": 2.46, "HSE06": 2.41}}, "sheets_in_r²SCAN_at_0_K_with_at_least_1_percent_of_the_area": [{"copies": 1, "form": "open", "percent_of_the_area": 79.0, "mean_speed_1e5_m_s": 5.0}, {"copies": 1, "form": "closed, around holes", "percent_of_the_area": 21.0, "mean_speed_1e5_m_s": 6.67}], "percent_of_the_projected_states_within_0.1_eV_of_the_Fermi_level_in_r²SCAN": {"Sc s": 3, "Sc p": 1, "Sc d": 42, "Al s": 3, "Al p": 32, "Al d": 1, "Ni s": 1, "Ni p": 3, "Ni d": 16}, "notes_on_the_results": {"doubts": ["In HSE06 the program warned of a possible lower state, with a gap or unpaired spins, though true metals can get that warning too. A search of the primitive cell found none."]}, "run_times": ["r²SCAN relaxation of the crystal, with a search for lower electronic states, in the DFT code (8 atoms): 267 s on 32 vCPUs (Intel Xeon).", "PBEsol relaxation of the crystal, with a search for lower electronic states, in the DFT code (8 atoms): 88 s on 32 vCPUs (AMD EPYC).", "RPBE relaxation of the crystal, with a search for lower electronic states, in the DFT code (8 atoms): 85 s on 32 vCPUs (AMD EPYC).", "r²SCAN Fermi surface, in the DFT code (8 atoms): 54 s on 16 vCPUs (AMD EPYC).", "PBEsol Fermi surface, in the DFT code (8 atoms): 25 s on 16 vCPUs (AMD EPYC).", "RPBE Fermi surface, in the DFT code (8 atoms): 26 s on 16 vCPUs (AMD EPYC).", "r²SCAN with spin–orbit coupling Fermi surface, in the DFT code (8 atoms): 92 s on 16 vCPUs (AMD EPYC).", "LAK Fermi surface, in the DFT code (8 atoms): 36 s on 16 vCPUs (AMD EPYC).", "TASK Fermi surface, in the DFT code (8 atoms): 41 s on 16 vCPUs (AMD EPYC).", "HSE06 Fermi surface, in the DFT code (8 atoms): 75 s on 16 vCPUs (AMD EPYC).", "HSE06 Fermi surface after a search for lower electronic states, in the DFT code (8 atoms): 227 s on 16 vCPUs (AMD EPYC)."]}